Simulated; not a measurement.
{"reaction": "Co(Me-amd)2 + Zn(C2H5)2 → Co(Me-amd)(C2H5) + Zn(Me-amd)(C2H5)", "what": "Exchange of ligands in the gas: Me-amd on Co changes places with C2H5 on the Zn of Zn(C2H5)2.", "abbreviations": {"Me-amd": "N,N'-dimethylacetamidinate, C4H9N2"}, "about": "One reaction of two uncharged molecules in the gas. The first is a precursor for atomic layer or chemical vapour deposition, a fragment of one or the product of its earlier exchanges, and the other a co-reactant, etchant, by-product or radical that it may meet. Such reactions run where doses overlap, and are only analogues of those on a surface. The reaction was listed by rule, so the same pair may react faster in another way, and its molecules may never have been made. Each is taken as a monomer, though some, such as BH3 and many of Al's, dimerise. Formulas show which atoms are joined, and no multiple bonds.", "method": {"program": "PySCF 2.15.1, in Gaussian basis sets with density fitting. Elements beyond Kr have scalar-relativistic core potentials, and lighter ones no relativity.", "search": "The learned potential OrbMol-v2 searched each molecule's shapes, conformers and spins. It sought the path from random guesses with the bonds half made, and by drawing the free molecules together, and followed each saddle down on both sides. Isomers of one complex are taken to interconvert freely.", "structures": "The lowest few forms of each molecule and the lowest path's saddles were relaxed in ωB97X-D3(BJ), in def2-TZVP with def2-SVP on C and H. So were that path's intermediates, and the reactants' complex and the deepest one where the potential binds them by over 34 kJ/mol, in one whole spin. That functional also gave the harmonic vibrations (by finite differences), the dipoles, the Mayer bond orders and the Hirshfeld charges, whose free atoms are spherical, spin-restricted Hartree–Fock ones.", "energies": "Single points on those structures in def2-TZVPD, with no counterpoise correction. ωB97M-V is the main method, and each molecule has the spin that is lowest in it. Open shells are unrestricted, and so is a singlet saddle, pair's complex or molecule with a partly filled d shell, where ωB97X-D3(BJ) finds that lower. Those states were tested for stability only in that functional, from which the others start. The d⁰ molecules of Cr, Ru and Os were tested too, unless a doubt says otherwise, but are taken as open shells only where all four functionals prefer that by 8 kJ/mol or more, since exact exchange favours it. Other singlet molecules are restricted and untested. r²SCAN has no exact exchange, and usually puts barriers too low. Spin–orbit coupling is left out, but for the levels of free O, OH and halogen atoms, which are from separate first-order PBE0 runs in our DFT code.", "thermal_terms": "Ideal gases at 1 bar, of rigid rotors with unscaled harmonic vibrations, each in one conformer. The entropy of modes under about 100 cm⁻¹ is damped by Grimme's formula. All the methods share these terms.", "rates": "Transition-state theory from the free reactants over each saddle, with Eckart's tunnelling. That is in series with their meeting, as hard spheres 5 Å across, and with the products' parting, by detailed balance with such a meeting (or for a single product, with its falling apart at kT/h). They're forward rates, in the limit of high pressure, with any complex in a steady state. An error of 10 kJ/mol changes one eightfold at 300 °C. The shared entropies' error can be tenfold too, and isn't in the spread."}, "known_errors": ["Against measurements on small molecules, ωB97M-V missed three of our five marks. Its reaction enthalpies are off by 7 kJ/mol on average (8%) in 27 cases with no transition metal, which passed, and by 20 (24%) in 14 with one, which missed. Its 16 rates of abstraction are off threefold on average, which passed. Its 12 other rates are off twentyfold, and their changes between like cases by 106%, which missed. The worst are its only two of transition metals: Ti(NMe2)4 with NH3 is ten million times too slow, for no known reason, and Fe(CO)4 with H2, which changes spin, 20,000 times too fast. Its 20 activation energies are off by 7 kJ/mol (42%), which missed. In that order CCSD(T), which lacks that Ti case, is off by 6%, 16%, elevenfold, eightfold and 21%. Four more cases have no calculated rate. Nearly all the rates are of silanes and germanes, and none is of Mo, W, Ru, Rh or Ir, nor of an exchange between centres, a silylation, an addition to an oxo or a transfer of O.", "In 47 random cases with a rate, most of them small, a separate search from other random starts gave one over ten times higher in 1 (2%), by 300,000 times, and over ten times lower in 2.", "DFT refines only the potential's lowest saddle for a stage, unless that fails. "], "molecules": {"Co(Me-amd)2": {"spin": "quartet", "other_spins_over_it_kJ_mol": {"doublet": {"ωB97M-V": 30.2, "PW6B95-D3(BJ)": 22.3, "PBE0-D3(BJ)": 30.6, "r²SCAN-D4": 2.8}}, "reacting_bonds": ["Co–N 2.03 Å, order 0.54; summed over that group's 2 donor atoms, 1.08"], "charges_e": ["Co +0.37"], "dipole_D": 0.03, "symmetry_number": 4}, "Zn(C2H5)2": {"spin": "singlet", "reacting_bonds": ["Zn–C 1.96 Å, order 0.97"], "charges_e": ["Zn +0.48"], "dipole_D": 0.13, "symmetry_number": 2}, "Co(Me-amd)(C2H5)": {"spin": "quartet", "other_spins_over_it_kJ_mol": {"doublet": {"ωB97M-V": 26.5, "PW6B95-D3(BJ)": 20.2, "PBE0-D3(BJ)": 30.5, "r²SCAN-D4": -6.4}}, "reacting_bonds": ["Co–C 1.98 Å, order 0.99"], "charges_e": ["Co +0.41"], "dipole_D": 3.47, "symmetry_number": 1}, "Zn(Me-amd)(C2H5)": {"spin": "singlet", "reacting_bonds": ["Zn–N 2.03 Å, order 0.52; summed over that group's 2 donor atoms, 1.00"], "charges_e": ["Zn +0.49"], "dipole_D": 2.9, "symmetry_number": 1}}, "reaction_enthalpy_at_298_K_kJ_mol": {"ωB97M-V": 62.4, "PW6B95-D3(BJ)": 60.1, "PBE0-D3(BJ)": 58.6, "r²SCAN-D4": 55.6, "range": "6.8 kJ/mol, 11% of their mean size", "signs": "agree"}, "of_which_zero_point_kJ_mol": -1.5, "reaction_entropy_at_298_K_J_mol_K": 22.2, "ωB97M-V_reaction_free_energy_at_1_bar_kJ_mol": {"100 °C": 54.1, "200 °C": 52.0, "300 °C": 49.8, "400 °C": 47.6}, "paths": [{"whole_spin": "quartet", "tries": 100, "path": "The lowest found. A lower one may exist.", "stages": [{"no_barrier": "On the potential the free reactants can fall together into an intermediate with both the old and the new bonds with no barrier. ωB97X-D3(BJ) single points at 18 places on that approach, from +7 to -83 kJ/mol over those molecules in their lowest spins, show none over 4 kJ/mol, though one between two of them wouldn't show, and that functional and basis tend to bind more than ωB97M-V does."}, {"no_barrier": "On the potential the free products can fall together into an intermediate with both the old and the new bonds with no barrier. ωB97X-D3(BJ) single points at 18 places on that approach, from +8 to -160 kJ/mol over those molecules in their lowest spins, show none over 4 kJ/mol, though one between two of them wouldn't show, and that functional and basis tend to bind more than ωB97M-V does."}], "lowest_complexes_found": [{"what": "the products' complex", "enthalpy_over_the_free_reactants_at_298_K_kJ_mol": {"ωB97M-V": -81.5, "PW6B95-D3(BJ)": -75.2, "PBE0-D3(BJ)": -79.2, "r²SCAN-D4": -93.7, "range": "18.5 kJ/mol, 22% of their mean size", "signs": "agree"}, "entropy_at_298_K_J_mol_K": -196.5, "parting": ["Co–N 2.05 Å, order 0.38", "Zn–C 4.66 Å, order 0.00"], "forming": ["Co–C 2.00 Å, order 1.02", "Zn–N 2.04 Å, order 0.51; summed over that group's 2 donor atoms, 0.67"], "other_bonds_between_the_two": ["N–Zn 2.10 Å, order 0.33"], "charge_on_the_first_reactants_atoms_e": 0.11, "spin_on_them": 2.86}, {"what": "an intermediate with both the old and the new bonds", "enthalpy_over_the_free_reactants_at_298_K_kJ_mol": {"ωB97M-V": -72.5, "PW6B95-D3(BJ)": -68.5, "PBE0-D3(BJ)": -72.9, "r²SCAN-D4": -90.8, "range": "22.3 kJ/mol, 29% of their mean size", "signs": "agree"}, "entropy_at_298_K_J_mol_K": -208.8, "parting": ["Co–N 1.95 Å, order 0.63", "Zn–C 2.29 Å, order 0.40"], "forming": ["Co–C 2.12 Å, order 0.62", "Zn–N 2.04 Å, order 0.55"], "other_bonds_between_the_two": ["Co–Zn 2.46 Å, order 0.18", "N–Zn 2.27 Å, order 0.21"], "charge_on_the_first_reactants_atoms_e": 0.06, "spin_on_them": 2.85}, {"what": "the reactants' complex", "enthalpy_over_the_free_reactants_at_298_K_kJ_mol": {"ωB97M-V": -58.1, "PW6B95-D3(BJ)": -56.5, "PBE0-D3(BJ)": -49.9, "r²SCAN-D4": -59.3, "range": "9.4 kJ/mol, 17% of their mean size", "signs": "agree"}, "entropy_at_298_K_J_mol_K": -203.3, "parting": ["Co–N 2.02 Å, order 0.55; summed over that group's 2 donor atoms, 0.98", "Zn–C 1.99 Å, order 0.96"], "forming": ["Co–C 3.56 Å, order 0.00", "Zn–N 2.39 Å, order 0.10"], "charge_on_the_first_reactants_atoms_e": 0.17, "spin_on_them": 3.0}]}], "rates": {"no_saddle": "The methods enter only by the reaction's free energy, so their agreement says nothing of the rate's error.", "°C": [100, 200, 300, 400], "log10_rate_constant_cm3_per_molecule_and_s": {"ωB97M-V": [-17.2, -15.3, -14.1, -13.2], "PW6B95-D3(BJ)": [-16.9, -15.1, -13.9, -13.0], "PBE0-D3(BJ)": [-16.7, -14.9, -13.7, -12.9], "r²SCAN-D4": [-16.3, -14.6, -13.5, -12.7], "range": [0.9, 0.7, 0.6, 0.5]}, "ωB97M-V_log10_chance_per_collision": [-7.6, -5.8, -4.6, -3.7], "ωB97M-V_limited_at_300_°C_by": "the products' parting, so this is only a ceiling, and the need to line up can make the real rate far lower"}, "doubts": ["Some of these results are doubtful; see the notes after them."], "notes_on_the_results": {"doubts": ["Co(Me-amd)(C2H5) is lower as a doublet in r²SCAN-D4 (6 kJ/mol), but every method's values are for the quartet."]}, "run_times": ["search over shapes, conformers and spins, with the learned potential OrbMol-v2 (31 atoms): 229 s on 16 vCPUs (AMD EPYC).", "ωB97X-D3(BJ) relaxations and vibrations, and single points in four functionals, in PySCF (31 atoms): 16,410 s on 16 vCPUs (AMD EPYC).", "search over shapes, conformers and spins, with the learned potential OrbMol-v2, 3 runs (15 to 23 atoms): 30 to 204 s each on 4 vCPUs (AMD EPYC).", "ωB97X-D3(BJ) relaxations and vibrations, and single points in four functionals, in PySCF, 3 runs (15 to 23 atoms): 303 to 12,562 s each on 8 vCPUs (AMD EPYC, Intel Xeon).", "search for a reaction's path, with the learned potential OrbMol-v2 (46 atoms): 3,387 s on 16 vCPUs (AMD EPYC).", "ωB97X-D3(BJ) single points along a path, in PySCF, 2 runs (46 atoms): 11,907 to 18,952 s each on 32 vCPUs (AMD EPYC).", "ωB97X-D3(BJ) relaxation of a complex, its vibrations, and single points in four functionals, in PySCF, 3 runs (46 atoms): 27,648 to 43,873 s each on 32 vCPUs (AMD EPYC)."]}